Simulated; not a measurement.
{"series": "Rh clusters on bare wurtzite ZnO(10-10)", "what_changes": "the number of atoms", "about": "These values are gathered from the members' own records, and the series may have further members that aren't given here. A pair of members is compared in the methods that have both. The methods disagree on it if two put it in opposite orders, each by more than any stated margin, and it's otherwise too close to tell if one is within that margin. Signs are counted likewise. A percentage is null where the mean size is within the margin. Agreement between methods doesn't show that they're right.", "quantities": [{"quantity": "binding of the last atom, against a lone adatom, in eV", "methods_and_checks": ["Slab DFT in our DFT code, on the lowest flat and heaped clusters that a search with learned potentials and DFT found. Each semilocal method relaxed those, and any hybrid's or VASP's values are single points. A positive binding is a gain. One that breaks or much stretches a bond of the slab counts as reacted, and is used only where no other was found, or where most clusters react. A cluster is heaped if an atom sits on top of others, or stands over 1.2 Å above one and clearly further from the slab, so an upright one counts. Any other is called flat, and can be tilted, puckered or even three-dimensional. Either may be a saddle. This method missed our own marks against measurements. In r²SCAN+rVV10, dimers' binding on metals had a median error of 47% (0.09 eV; always guessing the measured median gives 34%), too strong in 6 of 14, with the right sign in 10 of 11 changes over 0.1 eV. Lone atoms' binding, nearly all on metals, had a median error of 26% (0.53 eV; always guessing the measured median gives 15%), too strong in 21 of 26, with the right sign in 48 of 62 changes over 0.1 eV. Whether the flat cluster of six is the lower gave the observed wetting in 50 of 59 pairs, and wrongly said 'wets' in 9 and 'does not wet' in 0, while guessing that metals alone are wetted gets 50. No nitride, silica or passivated face was among these. The search can miss a form's lowest cluster, and the slab, its mesh or a sheet's cell can be too small. A search of twice the effort from another seed, on 25 random pairs whose surface mostly stays intact, ended over 0.1 eV lower for 8 of 129 structures and as much higher for 1 (by at most 1.2 eV, or 11% of that one's binding against free atoms). It found 6 forms that the first hadn't, and missed 3. With a denser mesh (and a metal one layer thicker) or a wider sheet, the binding per atom of 12 clusters of four against free atoms moved by at most 0.09 eV (2%). Heaped less flat moved by at most 0.11 eV (10% of its mean size), but for one case whose new search missed the lowest heap, by 2.0 eV."], "members": [{"member": "2 atoms", "note": "Its own record lists doubts.", "r²SCAN+rVV10": 1.63, "PBEsol": 1.78, "rev-vdW-DF2": 1.68, "HSE06+D3(BJ)": 1.26}, {"member": "3 atoms", "note": "Its own record lists doubts.", "r²SCAN+rVV10": 1.87, "PBEsol": 2.26, "rev-vdW-DF2": 1.97}, {"member": "4 atoms", "note": "Its flat form's atoms differ in height by 1.2 Å, so that form isn't a level layer. Its own record lists doubts.", "r²SCAN+rVV10": 1.58, "PBEsol": 2.19, "rev-vdW-DF2": 1.87}, {"member": "5 atoms", "note": "Its flat form's atoms differ in height by 1.5 Å, so that form isn't a level layer. Its own record lists doubts.", "r²SCAN+rVV10": 2.15, "PBEsol": 2.59, "rev-vdW-DF2": 2.42}, {"member": "6 atoms", "note": "Its flat form's atoms differ in height by 1.0 Å, so that form isn't a level layer. Its own record lists doubts.", "r²SCAN+rVV10": 1.96, "PBEsol": 2.44, "rev-vdW-DF2": 2.14}], "agreement": {"margin": 0.05, "all methods": {"on_each_member's_sign": {"agree": 5, "disagree": 0}, "on_each_pair's_order": {"agree": 9, "disagree": 0, "too_close_to_tell": 1}}, "PBEsol against r²SCAN+rVV10": {"on_each_member's_sign": {"agree": 5, "disagree": 0}, "on_each_pair's_order": {"agree": 9, "disagree": 0, "too_close_to_tell": 1}, "mean_difference": 0.414, "mean_absolute_difference_as_percent_of_the_mean_size": 22.5, "mean_absolute_difference_in_changes_between_members_as_percent_of_their_mean_size": 68.7}, "rev-vdW-DF2 against r²SCAN+rVV10": {"on_each_member's_sign": {"agree": 5, "disagree": 0}, "on_each_pair's_order": {"agree": 9, "disagree": 0, "too_close_to_tell": 1}, "mean_difference": 0.178, "mean_absolute_difference_as_percent_of_the_mean_size": 9.7, "mean_absolute_difference_in_changes_between_members_as_percent_of_their_mean_size": 44.2}}}, {"quantity": "energy per atom over the bulk metal, in eV", "methods_and_checks": ["Slab DFT in our DFT code, on the lowest flat and heaped clusters that a search with learned potentials and DFT found. Each semilocal method relaxed those, and any hybrid's or VASP's values are single points. A positive binding is a gain. One that breaks or much stretches a bond of the slab counts as reacted, and is used only where no other was found, or where most clusters react. A cluster is heaped if an atom sits on top of others, or stands over 1.2 Å above one and clearly further from the slab, so an upright one counts. Any other is called flat, and can be tilted, puckered or even three-dimensional. Either may be a saddle. This method missed our own marks against measurements. In r²SCAN+rVV10, dimers' binding on metals had a median error of 47% (0.09 eV; always guessing the measured median gives 34%), too strong in 6 of 14, with the right sign in 10 of 11 changes over 0.1 eV. Lone atoms' binding, nearly all on metals, had a median error of 26% (0.53 eV; always guessing the measured median gives 15%), too strong in 21 of 26, with the right sign in 48 of 62 changes over 0.1 eV. Whether the flat cluster of six is the lower gave the observed wetting in 50 of 59 pairs, and wrongly said 'wets' in 9 and 'does not wet' in 0, while guessing that metals alone are wetted gets 50. No nitride, silica or passivated face was among these. The search can miss a form's lowest cluster, and the slab, its mesh or a sheet's cell can be too small. A search of twice the effort from another seed, on 25 random pairs whose surface mostly stays intact, ended over 0.1 eV lower for 8 of 129 structures and as much higher for 1 (by at most 1.2 eV, or 11% of that one's binding against free atoms). It found 6 forms that the first hadn't, and missed 3. With a denser mesh (and a metal one layer thicker) or a wider sheet, the binding per atom of 12 clusters of four against free atoms moved by at most 0.09 eV (2%). Heaped less flat moved by at most 0.11 eV (10% of its mean size), but for one case whose new search missed the lowest heap, by 2.0 eV."], "members": [{"member": "2 atoms", "note": "Its own record lists doubts.", "r²SCAN+rVV10": 2.63, "PBEsol": 3.03, "rev-vdW-DF2": 2.73}, {"member": "3 atoms", "note": "Its own record lists doubts.", "r²SCAN+rVV10": 2.28, "PBEsol": 2.57, "rev-vdW-DF2": 2.35}, {"member": "4 atoms", "note": "Its flat form's atoms differ in height by 1.2 Å, so that form isn't a level layer. Its own record lists doubts.", "r²SCAN+rVV10": 2.17, "PBEsol": 2.36, "rev-vdW-DF2": 2.19}, {"member": "5 atoms", "note": "Its flat form's atoms differ in height by 1.5 Å, so that form isn't a level layer. Its own record lists doubts.", "r²SCAN+rVV10": 2.0, "PBEsol": 2.16, "rev-vdW-DF2": 1.98}, {"member": "6 atoms", "note": "Its flat form's atoms differ in height by 1.0 Å, so that form isn't a level layer. Its own record lists doubts.", "r²SCAN+rVV10": 1.91, "PBEsol": 2.04, "rev-vdW-DF2": 1.88}], "agreement": {"margin": 0.04, "all methods": {"on_each_member's_sign": {"agree": 5, "disagree": 0}, "on_each_pair's_order": {"agree": 10, "disagree": 0}}, "PBEsol against r²SCAN+rVV10": {"on_each_member's_sign": {"agree": 5, "disagree": 0}, "on_each_pair's_order": {"agree": 10, "disagree": 0}, "mean_difference": 0.234, "mean_absolute_difference_as_percent_of_the_mean_size": 10.6, "mean_absolute_difference_in_changes_between_members_as_percent_of_their_mean_size": 39.0}, "rev-vdW-DF2 against r²SCAN+rVV10": {"on_each_member's_sign": {"agree": 5, "disagree": 0}, "on_each_pair's_order": {"agree": 10, "disagree": 0}, "mean_difference": 0.028, "mean_absolute_difference_as_percent_of_the_mean_size": 2.2, "mean_absolute_difference_in_changes_between_members_as_percent_of_their_mean_size": 20.3}}}, {"quantity": "heaped less flat, for the whole cluster (positive if flat is lower), in eV", "methods_and_checks": ["Slab DFT in our DFT code, on the lowest flat and heaped clusters that a search with learned potentials and DFT found. Each semilocal method relaxed those, and any hybrid's or VASP's values are single points. A positive binding is a gain. One that breaks or much stretches a bond of the slab counts as reacted, and is used only where no other was found, or where most clusters react. A cluster is heaped if an atom sits on top of others, or stands over 1.2 Å above one and clearly further from the slab, so an upright one counts. Any other is called flat, and can be tilted, puckered or even three-dimensional. Either may be a saddle. This method missed our own marks against measurements. In r²SCAN+rVV10, dimers' binding on metals had a median error of 47% (0.09 eV; always guessing the measured median gives 34%), too strong in 6 of 14, with the right sign in 10 of 11 changes over 0.1 eV. Lone atoms' binding, nearly all on metals, had a median error of 26% (0.53 eV; always guessing the measured median gives 15%), too strong in 21 of 26, with the right sign in 48 of 62 changes over 0.1 eV. Whether the flat cluster of six is the lower gave the observed wetting in 50 of 59 pairs, and wrongly said 'wets' in 9 and 'does not wet' in 0, while guessing that metals alone are wetted gets 50. No nitride, silica or passivated face was among these. The search can miss a form's lowest cluster, and the slab, its mesh or a sheet's cell can be too small. A search of twice the effort from another seed, on 25 random pairs whose surface mostly stays intact, ended over 0.1 eV lower for 8 of 129 structures and as much higher for 1 (by at most 1.2 eV, or 11% of that one's binding against free atoms). It found 6 forms that the first hadn't, and missed 3. With a denser mesh (and a metal one layer thicker) or a wider sheet, the binding per atom of 12 clusters of four against free atoms moved by at most 0.09 eV (2%). Heaped less flat moved by at most 0.11 eV (10% of its mean size), but for one case whose new search missed the lowest heap, by 2.0 eV."], "members": [{"member": "3 atoms", "note": "Its own record lists doubts.", "r²SCAN+rVV10": 1.09, "PBEsol": 0.95, "rev-vdW-DF2": 0.88}, {"member": "4 atoms", "note": "Its flat form's atoms differ in height by 1.2 Å, so that form isn't a level layer. Its own record lists doubts.", "r²SCAN+rVV10": -0.06, "PBEsol": -0.28, "rev-vdW-DF2": -0.16, "HSE06+D3(BJ)": -0.28}, {"member": "5 atoms", "note": "Its flat form's atoms differ in height by 1.5 Å, so that form isn't a level layer. Its own record lists doubts.", "r²SCAN+rVV10": -0.02, "PBEsol": 0.01, "rev-vdW-DF2": 0.08}, {"member": "6 atoms", "note": "Its flat form's atoms differ in height by 1.0 Å, so that form isn't a level layer. Its own record lists doubts.", "r²SCAN+rVV10": -0.53, "PBEsol": -0.82, "rev-vdW-DF2": -0.54, "HSE06+D3(BJ)": -0.45}], "agreement": {"margin": 0.05, "all methods": {"on_each_member's_sign": {"agree": 3, "disagree": 0, "too_close_to_tell": 1}, "on_each_pair's_order": {"agree": 5, "disagree": 0, "too_close_to_tell": 1}}, "PBEsol against r²SCAN+rVV10": {"on_each_member's_sign": {"agree": 3, "disagree": 0, "too_close_to_tell": 1}, "on_each_pair's_order": {"agree": 5, "disagree": 0, "too_close_to_tell": 1}, "mean_difference": -0.155, "mean_absolute_difference_as_percent_of_the_mean_size": 40.0, "mean_absolute_difference_in_changes_between_members_as_percent_of_their_mean_size": 21.2}, "rev-vdW-DF2 against r²SCAN+rVV10": {"on_each_member's_sign": {"agree": 3, "disagree": 0, "too_close_to_tell": 1}, "on_each_pair's_order": {"agree": 5, "disagree": 0, "too_close_to_tell": 1}, "mean_difference": -0.055, "mean_absolute_difference_as_percent_of_the_mean_size": 24.7, "mean_absolute_difference_in_changes_between_members_as_percent_of_their_mean_size": 20.8}, "HSE06+D3(BJ) against r²SCAN+rVV10": {"on_each_member's_sign": {"agree": 2, "disagree": 0}, "on_each_pair's_order": {"agree": 1, "disagree": 0}, "mean_difference": -0.07, "mean_absolute_difference_as_percent_of_the_mean_size": 50.8, "mean_absolute_difference_in_changes_between_members_as_percent_of_their_mean_size": 63.8}}}]}